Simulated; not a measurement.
{"film": "amorphous In–Ga oxide (In:Ga = 1:1)", "defect": "a doubly ionised oxygen vacancy", "series": "Oxygen vacancies in whole cells of amorphous In–Ga–Zn oxides, from film to film", "method": "Plane-wave PAW DFT in our DFT code, at the one k-point (¼, ¼, ¼) and at the film's own fixed lattice. r²SCAN found the structures, with the middle of a smooth cutoff at 330 eV in the searches and then at 540 eV. HSE06, DD-PBE0 and HISS are single points at those structures, at 510 eV. DD-PBE0 has 1/ε∞ = 0.275 of exact exchange, by the film's calculated ε∞, and HISS is a double range-separated hybrid. An even number of electrons was relaxed without spin, and then tested for a lower magnetic state in r²SCAN, but not in the hybrids. \"HSE06, relaxed\" has each structure converged again in HSE06. The search alone was at the k-point (½, ½, ½). A site is named by the metals about its O in the perfect film. A vacancy's site is the O's place that is left over when all O are matched to those by the least movement. The vacancy was relaxed at every O, and again with each near O halfway into it. Further starts came from a learned potential, which relaxed nine hard shakes at every O, and annealed the 16 lowest sites for 16 ps at up to 900 K. The neutral vacancy was relaxed at every O and about the lowest ionised forms, with metals drawn together, but had no anneal of its own, which may raise the level. A neutral form counts only if it keeps its electrons, though one that gives them to the conduction band may lie lower. A minimum or a hop wasn't kept if its atoms that move over 0.5 Å (16 or more, for a neutral form) form a chain across the cell, and so join their own images. A glass can relax for good when it's disturbed. So at low or limiting minima the defect was undone and the film relaxed, and any gain of over 0.05 eV was added back there, and at each minimum that is nearer to that film than to the first. That test can miss a gain, so a low site may still owe some of its depth to one. It can also find a gain that a form hadn't taken, which puts that form too high. A vacancy's O was put back in its own place and in other holes, 24 of them for the lowest sites. Hops between those minima were then tried in rounds, the likeliest to carry the flow first, by nudged elastic bands, and each saddle was converged and relaxed down both sides. It gets the lesser of their gains, and lies no lower than either. A converged elastic band also joins its own ends, at its top, and a low one that failed to was run longer, with twice the images. A band can step over a narrow saddle or a gain, or pass through a minimum or a hop that spans the cell, and so may join its ends too low. A minimum's chain across the cell was counted from the first film. But once the search had ended, up to two refused minima of charge +2 were tested further, if they lay over 0.05 eV under the lowest and had no chain as counted from a film that had relaxed for good. Each was kept if it stayed that low after more tests for a gain, and also after allowing for its change against plain vacancies in a cell four times as large. A gain that those tests found was also added back at any kept minimum that is nearer to its film than to every earlier one. The long-range barrier is the top of the lowest way that was found from a site to its own periodic image, over the cell's lowest site, without the zero-point energy. The diffusivity D is that of one defect in equilibrium on the whole periodic network, as the mean of three axes. The search aims at the lowest way in any direction, so D is often that of one channel, which repeats from cell to cell. Rates are from harmonic transition-state theory with quantum modes and no thermal expansion, times Skodje and Truhlar's tunnelling factor for a parabolic barrier. A prefactor is one saddle's rate divided by exp(−barrier/kT), so it includes the zero-point energy, which the barrier leaves out. Every method's rate has r²SCAN's prefactor, in which any other mode within 15 cm⁻¹ of zero counts as 15. The modes are the whole cell's, at the search's settings. A site's share of the time includes its vibrations' free energy, and a rate from the lowest site counts only for that site's share. Only the sites and saddles that matter most were converged at 540 eV, and have their own hybrids and modes. The rest keep the search's energies, moved as those moved on average, though a hybrid can reorder them by a few tenths of an eV. A linear fit of ours, of the hybrids' energies to interatomic distances, then picked any further minima of charge +2 that a hybrid might put under the lowest, and up to three of those were converged too. One was passed over if it lay in another relaxed film, or if its own or a neighbour's undoing showed a gain in r²SCAN, or by that fit one of over half its depth in a hybrid. No value is the fit's. It also picked saddles to converge, where their assumed heights made a hybrid's way across seem too low or too high. A step's free energy is never taken as lower than that of either end. Where unconverged minima more than halved D in that way, the weightiest were converged too. A missed hop would make D too low, and a missed deeper site too high. A real film also has rarer and deeper sites than one cell, and other defects that trap, so fewer defects should move more slowly there. A formation energy has the Fermi level at the same method's conduction edge, with the atoms at rest, counts O from ½O₂ and H from ½H₂, and has Kumagai and Oba's correction for a charge's images, as the mean over the cell's converged structures at that charge. The level is the Fermi level at which the lowest forms that were found at the two charges tie, wherever they lie in the cell. It's counted from that edge, so one in the gap is negative. D is the vacancy's, as the net flow of O that it carries, and not a tracer's. D at the edge is for the Fermi level at the conduction edge, if the ionised vacancy freely becomes the cell's lowest neutral one, which is assumed not to move. That one's hops would raise it, and a lower neutral form would lower it. It leaves out the charge +1, and the change in vibrations between those two. In, Ga and Zn count as bonded to O within 2.65, 2.35 and 2.5 Å, and to H within 2.45, 2.2 and 2.25. A bond to O is broken or made if it passes that by 0.15 Å on both sides.", "film's_making": "The film is modelled by 8 cubic, periodic and stoichiometric cells of 180 atoms, with no surface and no hydrogen of their own. A learned potential cooled each from a melt, at 10 K/ps from 1,900 to 700 K, at no pressure. r²SCAN relaxed the cells to zero pressure, though a cube keeps a shear stress of about 1 GPa, and aged them: it put a vacancy (neutral, and +2) or a proton at each O, or a hydride beside each metal atom, relaxed, undid that and relaxed again, and kept any form that was over 0.04 eV lower with no O–O or metal–metal bond. A wider search can still find lower ones. A sputtered or ALD film isn't made so, and its structure may differ.", "known_errors": "An ionised vacancy's change fills much of so small a cell, so one cell's figures are rough. In six cells of different compositions, r²SCAN's search went on with more starts at every O, about 65% more hops and a longer anneal at 1,000 K. That found a lower way across in three, by 0.10 to 0.32 eV, and moved the barrier by 0.13 eV (root mean square; 9%) and D at 300 °C by 0.9 of a decade. In 12 cells the lowest site and the two weightiest saddles were converged again in a cell eight times as large, in r²SCAN at the lower cutoff and with no new search. The heights of 19 saddles moved by 0.27 eV (root mean square; 19% of the mean barrier), and by up to 0.8, while 5 didn't converge. None of those cells was of lowered density. A minimum that is nearer to several relaxed films than to the first takes the greatest of their gains, which may be too much. At the search's own sites every method takes r²SCAN's gain, which the lowest has in about a third of the cells. Some of a site's depth in a hybrid may be a gain of the film's that r²SCAN lacks. The remaining tests were of single hops in such films. At the full cutoff and with opposite finite differences, 12 hops' r²SCAN prefactors moved by 0.08 of a decade (root mean square; 20%), but the harmonic approximation itself wasn't tested. At the same structures, 31 r²SCAN barriers differed in VASP by 0.05 eV (root mean square; 6%). Against the RPA at the same structures, 36 barriers of defects with H were on average 12% lower in r²SCAN, and 7 to 8% in HSE06 and DD-PBE0, while HISS's scattered by 12%. For 24 of bare vacancies, the root mean square difference was 5% in HSE06 and DD-PBE0, 10% in r²SCAN and 14% in HISS.", "lab_check": "We found no measured barrier or rate that is known to be this defect's, so these values are unchecked. Models of films' anneals and transistors' drift that were built on like calculations have missed their tests against measurements.", "cell": {"name": "cell 5", "atoms": "In36 Ga36 O108", "side_Å": 13.21, "film's_density_g/cm³": 6.02, "defects_per_cm³": "4e+20"}, "search": "813 relaxations and 620 tried hops gave 489 minima and 227 saddles that were kept. Of those, 2 sites and 9 tops were converged at 540 eV and kept, which in r²SCAN at 300 °C have 100% of the defect's time and 66% of the resistance. The main ones are given.", "lowest_sites": [{"site": "O 148 (In3Ga)", "film's_change": {"furthest_move": "O by 1.63 Å", "move_over_0.5_Å": "13 O, 4 Ga and 3 In", "bonds_broken": "4 In–O and 5 Ga–O", "bonds_made": "9 In–O and 5 Ga–O"}, "over_the_lowest_eV": {"r²SCAN": 0.0, "HSE06": 0.0, "DD-PBE0": 0.0, "HISS": 0.01, "HSE06, relaxed": 0.0}, "share_of_the_defect's_time_in_r²SCAN": {"100 °C": "59%", "400 °C": "50%"}}, {"site": "O 148 (In3Ga)", "film's_change": {"furthest_move": "O by 1.58 Å", "move_over_0.5_Å": "15 O, 5 Ga and 3 In", "bonds_broken": "5 In–O and 5 Ga–O", "bonds_made": "10 In–O and 4 Ga–O"}, "over_the_lowest_eV": {"r²SCAN": 0.02, "HSE06": 0.02, "DD-PBE0": 0.02, "HISS": 0.0, "HSE06, relaxed": 0.02}, "share_of_the_defect's_time_in_r²SCAN": {"100 °C": "41%", "400 °C": "49%"}}], "lowest_way_across_in_r²SCAN": {"steps": 11, "sites": "O 80 (In3), O 83 (In2Ga), O 109 (In3Ga), O 179 (In2Ga2), O 174 (InGa2), O 78 (In2Ga), O 80 (In3)"}, "limiting_steps": [{"step": "O moves into the vacancy", "top": "a saddle", "sites": ["In2Ga", "In3"], "O_moves_Å": 2.06, "film's_change": {"furthest_move": "O by 2.06 Å", "move_over_0.5_Å": "1 O and 1 In", "bonds_broken": "2 In–O", "bonds_made": "2 In–O"}, "moving_O's_metals": "Ga at 1.84 Å (4 O), In at 2.12 Å (5 O), In at 2.58 Å (6 O)", "atoms_within_3.5_Å_of_the_moving_O_xyz": "O 0.00 0.00 0.00; Ga 0.73 1.10 -1.29; In 1.43 -1.46 0.56; Ga -0.46 0.51 2.38; In -2.48 -0.73 0.07; O -2.04 0.77 1.50; O 2.15 -0.80 -1.35; O 1.08 -0.61 2.42; O -0.70 2.46 -1.09; O -0.08 0.70 -2.91; O -1.84 -2.23 1.32; O -2.59 0.00 -1.89; Ga -2.27 1.88 -1.85; O 2.34 2.07 -1.55; In -0.64 -1.22 -3.21", "imaginary_wavenumber_cm⁻¹": 86, "over_the_lowest_site_eV": {"r²SCAN": 1.07, "HSE06": 0.97, "DD-PBE0": 1.0, "HISS": 1.12, "HSE06, relaxed": 0.97}, "prefactor_from_r²SCAN's_lowest_site_THz": {"100 °C": 5.3, "200 °C": 5.0, "300 °C": 4.9, "400 °C": 4.8}, "share_of_the_network's_resistance_in_r²SCAN": {"100 °C": "31%", "400 °C": "12%"}, "sets_the_barrier_in": ["r²SCAN"]}, {"step": "the film rearranges about the defect", "top": "a saddle", "sites": ["InGa2"], "O_moves_Å": 0.72, "film's_change": {"furthest_move": "O by 0.85 Å", "move_over_0.5_Å": "2 O and 2 In", "bonds_broken": "3 In–O", "bonds_made": "4 In–O"}, "moving_O's_metals": "Ga at 1.84 Å (4 O), Ga at 1.90 Å (4 O)", "atoms_within_3.5_Å_of_the_moving_O_xyz": "O 0.00 0.00 0.00; Ga 1.40 -1.09 0.50; Ga 0.14 1.29 -1.39; In -0.89 0.96 2.31; In -2.34 -1.50 -0.53; O 2.33 -0.17 1.81; O -1.38 1.34 -2.37; O 0.91 2.84 -0.83; O 0.97 -2.33 1.80; O -3.12 0.36 -0.29; O -1.28 -1.78 -2.33; O 1.61 1.07 -2.66; O 2.22 -2.41 -0.55; O -0.56 2.86 1.65; O -2.52 -0.34 2.30; O -1.36 -3.17 0.15", "imaginary_wavenumber_cm⁻¹": 47, "over_the_lowest_site_eV": {"r²SCAN": 1.12, "HSE06": 1.05, "DD-PBE0": 1.08, "HISS": 1.22, "HSE06, relaxed": 1.04}, "prefactor_from_r²SCAN's_lowest_site_THz": {"100 °C": 3.5, "200 °C": 3.2, "300 °C": 3.1, "400 °C": 3.1}, "share_of_the_network's_resistance_in_r²SCAN": {"100 °C": "19%", "400 °C": "22%"}}, {"step": "O moves into the vacancy", "top": "a saddle", "sites": ["In3Ga", "In2Ga"], "O_moves_Å": 1.98, "film's_change": {"furthest_move": "O by 1.98 Å", "move_over_0.5_Å": "6 O, 3 Ga and 1 In", "bonds_broken": "4 In–O and 1 Ga–O", "bonds_made": "5 In–O and 3 Ga–O"}, "moving_O's_metals": "Ga at 1.78 Å (4 O), In at 2.06 Å (6 O)", "atoms_within_3.5_Å_of_the_moving_O_xyz": "O 0.00 0.00 0.00; Ga 0.63 -0.98 -1.34; In 1.48 1.21 0.77; O -2.13 0.56 1.46; Ga -2.66 -1.00 0.44; In 0.43 -1.99 2.07; O 1.76 -0.47 2.27; O 0.28 -2.80 -1.06; O 0.23 -0.18 -2.99; O -1.47 -2.39 1.30; O 2.50 -1.00 -1.58; O 0.45 1.98 2.46; O 2.09 2.09 -1.31; In -2.76 1.92 0.11", "imaginary_wavenumber_cm⁻¹": 80, "over_the_lowest_site_eV": {"r²SCAN": 1.15, "HSE06": 1.0, "DD-PBE0": 1.01, "HISS": 1.04, "HSE06, relaxed": 0.98}, "prefactor_from_r²SCAN's_lowest_site_THz": {"100 °C": 1.8, "200 °C": 1.9, "300 °C": 1.9, "400 °C": 2.0}, "share_of_the_network's_resistance_in_r²SCAN": {"100 °C": "4%", "400 °C": "10%"}}, {"step": "the film rearranges about the defect", "top": "a saddle", "sites": ["In3", "In2Ga"], "O_moves_Å": 1.47, "film's_change": {"furthest_move": "O by 1.47 Å", "move_over_0.5_Å": "4 O, 1 In and 1 Ga", "bonds_broken": "3 In–O and 2 Ga–O", "bonds_made": "2 In–O and 1 Ga–O"}, "moving_O's_metals": "Ga at 1.82 Å (4 O), In at 2.08 Å (5 O), In at 2.36 Å (6 O)", "atoms_within_3.5_Å_of_the_moving_O_xyz": "O 0.00 0.00 0.00; Ga 0.41 -1.56 0.83; In -0.94 1.06 -1.52; In 2.13 0.21 -0.99; O 1.75 1.86 0.49; O 2.15 -1.71 0.14; In 1.01 1.00 2.36; O 0.54 -1.03 2.54; O -2.57 -0.19 -1.53; O 1.18 1.36 -2.43; O 0.12 -1.12 -2.86; O -0.45 3.02 -1.03; O -0.24 -3.26 0.69", "imaginary_wavenumber_cm⁻¹": 42, "over_the_lowest_site_eV": {"r²SCAN": 0.98, "HSE06": 0.87, "DD-PBE0": 0.89, "HISS": 0.96, "HSE06, relaxed": 0.84}, "prefactor_from_r²SCAN's_lowest_site_THz": {"100 °C": 1.7, "200 °C": 1.8, "300 °C": 1.8, "400 °C": 1.8}, "share_of_the_network's_resistance_in_r²SCAN": {"100 °C": "4%", "400 °C": "8%"}, "sets_the_barrier_in": ["HISS"]}, {"step": "O moves into the vacancy", "top": "a saddle", "sites": ["In3Ga", "In2Ga"], "O_moves_Å": 2.06, "film's_change": {"furthest_move": "O by 2.20 Å", "move_over_0.5_Å": "6 O, 2 Ga and 2 In", "bonds_broken": "5 In–O and 4 Ga–O", "bonds_made": "6 In–O and 3 Ga–O"}, "moving_O's_metals": "Ga at 1.77 Å (4 O), In at 2.07 Å (6 O)", "atoms_within_3.5_Å_of_the_moving_O_xyz": "O 0.00 0.00 0.00; Ga 0.68 -1.01 -1.28; In 1.46 1.25 0.75; O -2.13 0.63 1.44; Ga -2.63 -0.94 0.41; In 0.43 -1.94 2.05; O 1.76 -0.42 2.24; O 0.32 -2.81 -0.96; O 0.39 -0.42 -3.01; O -1.49 -2.35 1.31; O 2.56 -1.03 -1.50; O 0.42 2.03 2.44; O 2.05 2.10 -1.35; In -2.78 2.01 0.12", "imaginary_wavenumber_cm⁻¹": 75, "over_the_lowest_site_eV": {"r²SCAN": 1.14, "HSE06": 0.91, "DD-PBE0": 0.89, "HISS": 0.81, "HSE06, relaxed": 0.89}, "prefactor_from_r²SCAN's_lowest_site_THz": {"100 °C": 0.6, "200 °C": 0.73, "300 °C": 0.81, "400 °C": 0.86}, "share_of_the_network's_resistance_in_r²SCAN": {"100 °C": "2%", "400 °C": "5%"}, "sets_the_barrier_in": ["HSE06", "DD-PBE0", "HSE06, relaxed"]}], "long-range_barrier_eV": {"r²SCAN": 1.07, "HSE06": 0.91, "DD-PBE0": 0.89, "HISS": 0.96, "HSE06, relaxed": 0.89}, "its_range_across_methods": {"eV": 0.18, "percent_of_their_mean": 19}, "that_barrier_plus_the_lowest_site's_formation_energy_eV": {"r²SCAN": 2.8, "HSE06": 3.02, "DD-PBE0": 3.87, "HISS": 4.32, "HSE06, relaxed": 3.08}, "plainly_relaxed_vacancies_over_the_lowest_site_in_r²SCAN_eV": {"least": 0.34, "median": 1.84}, "level_(+2/0)_between_the_lowest_forms,_from_the_conduction_edge_eV": {"r²SCAN": 0.55, "HSE06": 0.22, "DD-PBE0": -0.18, "HISS": -0.18, "HSE06, relaxed": 0.18}, "diffusivity": {"100 °C": {"log10_of_D_in_cm²/s": {"r²SCAN": -16.4, "HSE06": -14.5, "DD-PBE0": -14.7, "HISS": -15.1, "HSE06, relaxed": -14.5}, "range_in_decades": 1.9, "log10_of_D_at_the_edge": {"r²SCAN": -16.4, "HSE06": -14.5, "DD-PBE0": -19.4, "HISS": -19.8, "HSE06, relaxed": -14.5}}, "200 °C": {"log10_of_D_in_cm²/s": {"r²SCAN": -13.4, "HSE06": -11.9, "DD-PBE0": -12.1, "HISS": -12.4, "HSE06, relaxed": -11.9}, "range_in_decades": 1.6, "log10_of_D_at_the_edge": {"r²SCAN": -13.4, "HSE06": -11.9, "DD-PBE0": -15.7, "HISS": -16.0, "HSE06, relaxed": -11.9}}, "300 °C": {"log10_of_D_in_cm²/s": {"r²SCAN": -11.4, "HSE06": -10.1, "DD-PBE0": -10.3, "HISS": -10.6, "HSE06, relaxed": -10.1}, "range_in_decades": 1.3, "log10_of_D_at_the_edge": {"r²SCAN": -11.4, "HSE06": -10.1, "HSE06, relaxed": -10.1}}, "400 °C": {"log10_of_D_in_cm²/s": {"r²SCAN": -10.1, "HSE06": -8.9, "DD-PBE0": -9.1, "HISS": -9.4, "HSE06, relaxed": -8.9}, "range_in_decades": 1.1, "log10_of_D_at_the_edge": {"r²SCAN": -10.1, "HSE06": -8.9, "DD-PBE0": -11.6, "HISS": -11.9, "HSE06, relaxed": -8.9}}}, "Arrhenius_fit_of_D": {"activation_energy_eV": {"r²SCAN": 1.06, "HSE06": 0.92, "DD-PBE0": 0.93, "HISS": 0.95, "HSE06, relaxed": 0.93}, "log10_of_D0_in_cm²/s": {"r²SCAN": -2.1, "HSE06": -2.0, "DD-PBE0": -2.2, "HISS": -2.3, "HSE06, relaxed": -2.0}}, "notes": ["In the search, the defect was undone at 28 minima of charge +2, and the film gained under 0.05 eV at each.", "Of the minima that the fit picked, 1 was passed over for a likely gain of the film's, which wasn't added back."], "run_times": ["rough r²SCAN relaxations of a search, in our DFT code, 114 runs (180 atoms): 83 to 1,940 s each on 4 vCPUs (AMD EPYC, Intel Xeon).", "rough r²SCAN searches for saddles, from guesses or nudged elastic bands, with their descents, in our DFT code, 388 runs (179 atoms): 102 to 5,396 s each on 4 vCPUs (AMD EPYC, Intel Xeon).", "rough r²SCAN nudged elastic bands with twice the images, and their saddles and descents, in our DFT code (179 atoms): 935 s on 8 vCPUs (Intel Xeon).", "rough r²SCAN relaxations of a search, in our DFT code, 6 runs (180 atoms): 194 to 718 s each on 8 vCPUs (AMD EPYC, Intel Xeon).", "r²SCAN relaxation and single point, in our DFT code, 2 runs (179 atoms): 583 to 620 s each on 8 vCPUs (Intel Xeon).", "single points in HSE06, DD-PBE0, HISS, with the search for lower states, in our DFT code, 11 runs (179 atoms): 41 to 56 s each on one H100.", "HSE06 relaxation and single point, in our DFT code, 2 runs (179 atoms): 29 to 31 s each on one H100.", "the whole cell's rough r²SCAN force constants, by finite differences, in our DFT code, 11 runs (179 atoms): 137 to 198 s each on one H100.", "r²SCAN saddle search and single point, in our DFT code, 9 runs (179 atoms): 291 to 910 s each on 8 vCPUs (AMD EPYC, Intel Xeon).", "HSE06 saddle search and single point, in our DFT code, 9 runs (179 atoms): 31 to 45 s each on one H100.", "the molecule O₂ in each method, in our DFT code (2 atoms): 256 s on 8 vCPUs (AMD EPYC)."]}